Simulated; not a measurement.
{"series": "Thermal ALD from Rh(hfac)(CO)2 and CH3OH", "what_changes": "the film or its face", "about": "These values are gathered from the members' own records, and the series may have further members that aren't given here. A pair of members is compared in the methods that have both. The methods disagree on it if two put it in opposite orders, each by more than any stated margin, and it's otherwise too close to tell if one is within that margin. Signs are counted likewise. A percentage is null where the mean size is within the margin. Agreement between methods doesn't show that they're right.", "quantities": [{"quantity": "the lowest temperature at which one dose of the precursor by itself leaves a C atom a nm² in broken ligands, in K", "methods_and_checks": ["Our own mean-field simulations of thermal ALD on one face of the film, every 25 °C from 50 to 650 °C, with rate constants from plane-wave DFT: rev-vdW-DF2's structures and vibrations, and each functional's single points. Doses are 10 Pa of the precursor for 2 s and 100 Pa of each co-reactant for 10 s. optB88-vdW is close kin to rev-vdW-DF2, and RPBE has no dispersion, which can give a molecule a false barrier to landing. The model has only the film's own surface and buries free carbon only where a quantity says so, so it can miss the decomposition that ends a real window. It assumes that by-products never return, so that an uphill cycle can run, that a dose of Si or B limits itself, and that just one layer of a compound film can react in a cycle, and mixes freely. It also assumes that H and a co-reactant's own species don't crowd the precursor's, though in DFT's layers they do. Many windows rest on that, so a note gives rev-vdW-DF2's value with shared crowding where it differs. Each cycle has its own list of steps, whose choice can change a carbon-bearing precursor's growth hundreds of times, and decide whether there is any. A full layer can jam, since a step's products need their whole size in it, which can give a false lack of growth. Growth can be very sensitive to those sizes: making one residue 7% smaller cut one cycle's a hundredfold, and giving fragments that differ only in H their own sizes, in place of one, moved some onsets by over 200 K, in several functionals alike. Growth counts as the film's where it's near its composition, the precursor doesn't go on depositing with its residues, and no one foreign solid stays favoured, with over one atom a nm² of its foreign elements on the face, through all the doses (in unlimited growth, the precursor's) of the last cycle, or of most of the last ones where they swing. One usually is after some dose, so a real film may be impure. Growth doesn't count as self-limited where a longer dose of the precursor, or of a co-reactant with Al or Zn, was found to raise the deposit steeply, to several layers. All four functionals put every checked deposition from a halide, a carbonyl or RuO4 too far uphill, by about half of its enthalpy's mean size, so a lack of growth, or etching, may be false even where they agree. This model missed our pass mark against published processes (70% of each outcome right, and temperatures within 50 K, better than guessing their median and 75% in order). So did an earlier version, whose cases guided its changes. It ran at its own doses, on flat faces, and is fitted to no case, but wasn't built blind to any. Growth counted, self-limited or not, at any temperature that the paper tried, unless one foreign solid stayed favoured. The figures are rev-vdW-DF2's. Its new cases are too few for a pass. Of 6 processes that grew the metal, it grew it in 3, but all of those are just old cases with one more dose. In 6 that grew an oxide or a nitride, it grew no metal, but nothing else either. For 7 precursors, its temperatures of decomposition were a mean 219 K from the published ones (42% of the absolute temperature; +162 K with its sign), or 120 K (23%; +40 K) if their carbon can become graphite, against 85 K for guessing their median. Many of the published ones are only upper bounds, and one is disputed. On the old cases, which are no test of the changes, it grew the metal in 19 of the 24 that did (RPBE in 4, and rev-vdW-DF2 in 2 if every adsorbate crowds every other), and wrongly in 3 of the 11 that didn't. It was off by 78 K (16%; +58 K) in 18 lowest reported temperatures of growth, against 47 K for guessing, and by 267 K (50%; +255 K) in 8 of decomposition, or 126 K (24%; +37 K) with graphite, against 86 K. Temperatures outside 50 to 650 °C count as those ends, and without graphite 9 of the 15 precursors didn't decompose below 650 °C. Most of the processes that grew the metal burn the ligands of Ru, Rh or Ir, and none confirms the model's growth from a chloride, or of a silicide or an aluminide. The model also missed our pass mark on published processes for Co, Cu, Ni, Pt, W and four nitrides, with no silicide or aluminide among them. They were listed beforehand, but the model was then changed after runs on closely related cycles, and a few weren't calculated. In rev-vdW-DF2 it grew the metal in 13 of 15 that did (7 if every adsorbate crowds every other, and 4 in RPBE), though two of those were only a Cu precursor's own decomposition. The count stayed at 13 until more of nitrogen's steps were added, which made it 14, but that came after these results had been seen, so the gain is no test. It grew the metal in just 2 of 12 more that had been set aside as poorer tests. It grew a conducting nitride in 2 of 10 that did, and only from 450 °C. Of 28 that gave an oxide, another nitride or nothing, it wrongly grew the conductor in 11 (4 with that crowding), and nothing in 14. With O₂ or O₃ as the only co-reactant, all 12 processes of Co, Cu, Ni and W really gave oxides, but it gave the metal in 7. It was off by a mean 122 K (23% of the absolute temperature; +89 K with its sign) in 11 lowest reported temperatures of growth, most of all on the nitrides, against 79 K for guessing their median. In 11 temperatures of decomposition, many only bounds and none on Cu or Ni, it was off by 264 K (51%; +264 K), or 135 K (26%; +84 K) with graphite, against 66 K. Those figures count as 650 °C the 2 that didn't grow below that, and the 7 that didn't decompose (1 with graphite)."], "members": [{"member": "Rh(100)", "note": "Perhaps lower in rev-vdW-DF2, r²SCAN+rVV10, optB88-vdW and RPBE. The precursor's carbon has no sink in the model's main runs, so any that stays shuts the face, and limits the growth by assumption. A lack of deposition by the precursor alone, or a window's upper end, is therefore no sign that it's stable. In the other limit, if its carbon can also become graphite with no barrier, which may be too easy, the precursor alone still stops up to 650 °C in rev-vdW-DF2. Other residues, or fragments that don't reach bare C, can still shut the face, so that is no sign of stability either.", "rev-vdW-DF2": 323.0, "r²SCAN+rVV10": 323.0, "optB88-vdW": 323.0, "RPBE": 323.0}, {"member": "Rh(111)", "note": "Perhaps lower in rev-vdW-DF2 and optB88-vdW. The precursor's carbon has no sink in the model's main runs, so any that stays shuts the face, and limits the growth by assumption. A lack of deposition by the precursor alone, or a window's upper end, is therefore no sign that it's stable. In the other limit, if its carbon can also become graphite with no barrier, which may be too easy, the precursor alone still stops up to 650 °C in rev-vdW-DF2. Other residues, or fragments that don't reach bare C, can still shut the face, so that is no sign of stability either.", "rev-vdW-DF2": 323.0, "r²SCAN+rVV10": 348.0, "optB88-vdW": 323.0, "RPBE": 498.0}, {"member": "Rh(211)", "note": "Perhaps lower in rev-vdW-DF2, r²SCAN+rVV10, optB88-vdW and RPBE. In the model all sites are alike, and each fragment and top has the best place that was found, so on this face every site can act as the step's edge, and the terraces have no paths of their own. As the precursor lands, a ligand already lets go of much of its hold on the metal, so its binding includes that, and its first barriers aren't those of the whole molecule. Whether a search finds such a form is partly chance, and can make similar precursors' binding differ by over 2 eV. The precursor's carbon has no sink in the model's main runs, so any that stays shuts the face, and limits the growth by assumption. A lack of deposition by the precursor alone, or a window's upper end, is therefore no sign that it's stable. In the other limit, if its carbon can also become graphite with no barrier, which may be too easy, the precursor alone still stops up to 650 °C in rev-vdW-DF2. Other residues, or fragments that don't reach bare C, can still shut the face, so that is no sign of stability either.", "rev-vdW-DF2": 323.0, "r²SCAN+rVV10": 323.0, "optB88-vdW": 323.0, "RPBE": 323.0}], "agreement": {"margin": 25.0, "all methods but RPBE": {"on_each_member's_sign": {"agree": 3, "disagree": 0}, "on_each_pair's_order": {"agree": 0, "disagree": 0, "too_close_to_tell": 3}}, "all methods": {"on_each_member's_sign": {"agree": 3, "disagree": 0}, "on_each_pair's_order": {"agree": 0, "disagree": 0, "too_close_to_tell": 3}}, "r²SCAN+rVV10 against rev-vdW-DF2": {"on_each_member's_sign": {"agree": 3, "disagree": 0}, "on_each_pair's_order": {"agree": 0, "disagree": 0, "too_close_to_tell": 3}, "mean_difference": 8.33, "mean_absolute_difference_as_percent_of_the_mean_size": 2.6, "mean_absolute_difference_in_changes_between_members_as_percent_of_their_mean_size": null}, "optB88-vdW against rev-vdW-DF2": {"on_each_member's_sign": {"agree": 3, "disagree": 0}, "on_each_pair's_order": {"agree": 0, "disagree": 0, "too_close_to_tell": 3}, "mean_difference": 0.0, "mean_absolute_difference_as_percent_of_the_mean_size": 0.0, "mean_absolute_difference_in_changes_between_members_as_percent_of_their_mean_size": null}, "RPBE against rev-vdW-DF2": {"on_each_member's_sign": {"agree": 3, "disagree": 0}, "on_each_pair's_order": {"agree": 0, "disagree": 0, "too_close_to_tell": 3}, "mean_difference": 58.3, "mean_absolute_difference_as_percent_of_the_mean_size": 18.1, "mean_absolute_difference_in_changes_between_members_as_percent_of_their_mean_size": null}}}, {"quantity": "the width of the film's window of self-limited growth up to 400 °C, in K (25 for each temperature in it)", "methods_and_checks": ["Our own mean-field simulations of thermal ALD on one face of the film, every 25 °C from 50 to 650 °C, with rate constants from plane-wave DFT: rev-vdW-DF2's structures and vibrations, and each functional's single points. Doses are 10 Pa of the precursor for 2 s and 100 Pa of each co-reactant for 10 s. optB88-vdW is close kin to rev-vdW-DF2, and RPBE has no dispersion, which can give a molecule a false barrier to landing. The model has only the film's own surface and buries free carbon only where a quantity says so, so it can miss the decomposition that ends a real window. It assumes that by-products never return, so that an uphill cycle can run, that a dose of Si or B limits itself, and that just one layer of a compound film can react in a cycle, and mixes freely. It also assumes that H and a co-reactant's own species don't crowd the precursor's, though in DFT's layers they do. Many windows rest on that, so a note gives rev-vdW-DF2's value with shared crowding where it differs. Each cycle has its own list of steps, whose choice can change a carbon-bearing precursor's growth hundreds of times, and decide whether there is any. A full layer can jam, since a step's products need their whole size in it, which can give a false lack of growth. Growth can be very sensitive to those sizes: making one residue 7% smaller cut one cycle's a hundredfold, and giving fragments that differ only in H their own sizes, in place of one, moved some onsets by over 200 K, in several functionals alike. Growth counts as the film's where it's near its composition, the precursor doesn't go on depositing with its residues, and no one foreign solid stays favoured, with over one atom a nm² of its foreign elements on the face, through all the doses (in unlimited growth, the precursor's) of the last cycle, or of most of the last ones where they swing. One usually is after some dose, so a real film may be impure. Growth doesn't count as self-limited where a longer dose of the precursor, or of a co-reactant with Al or Zn, was found to raise the deposit steeply, to several layers. All four functionals put every checked deposition from a halide, a carbonyl or RuO4 too far uphill, by about half of its enthalpy's mean size, so a lack of growth, or etching, may be false even where they agree. This model missed our pass mark against published processes (70% of each outcome right, and temperatures within 50 K, better than guessing their median and 75% in order). So did an earlier version, whose cases guided its changes. It ran at its own doses, on flat faces, and is fitted to no case, but wasn't built blind to any. Growth counted, self-limited or not, at any temperature that the paper tried, unless one foreign solid stayed favoured. The figures are rev-vdW-DF2's. Its new cases are too few for a pass. Of 6 processes that grew the metal, it grew it in 3, but all of those are just old cases with one more dose. In 6 that grew an oxide or a nitride, it grew no metal, but nothing else either. For 7 precursors, its temperatures of decomposition were a mean 219 K from the published ones (42% of the absolute temperature; +162 K with its sign), or 120 K (23%; +40 K) if their carbon can become graphite, against 85 K for guessing their median. Many of the published ones are only upper bounds, and one is disputed. On the old cases, which are no test of the changes, it grew the metal in 19 of the 24 that did (RPBE in 4, and rev-vdW-DF2 in 2 if every adsorbate crowds every other), and wrongly in 3 of the 11 that didn't. It was off by 78 K (16%; +58 K) in 18 lowest reported temperatures of growth, against 47 K for guessing, and by 267 K (50%; +255 K) in 8 of decomposition, or 126 K (24%; +37 K) with graphite, against 86 K. Temperatures outside 50 to 650 °C count as those ends, and without graphite 9 of the 15 precursors didn't decompose below 650 °C. Most of the processes that grew the metal burn the ligands of Ru, Rh or Ir, and none confirms the model's growth from a chloride, or of a silicide or an aluminide. The model also missed our pass mark on published processes for Co, Cu, Ni, Pt, W and four nitrides, with no silicide or aluminide among them. They were listed beforehand, but the model was then changed after runs on closely related cycles, and a few weren't calculated. In rev-vdW-DF2 it grew the metal in 13 of 15 that did (7 if every adsorbate crowds every other, and 4 in RPBE), though two of those were only a Cu precursor's own decomposition. The count stayed at 13 until more of nitrogen's steps were added, which made it 14, but that came after these results had been seen, so the gain is no test. It grew the metal in just 2 of 12 more that had been set aside as poorer tests. It grew a conducting nitride in 2 of 10 that did, and only from 450 °C. Of 28 that gave an oxide, another nitride or nothing, it wrongly grew the conductor in 11 (4 with that crowding), and nothing in 14. With O₂ or O₃ as the only co-reactant, all 12 processes of Co, Cu, Ni and W really gave oxides, but it gave the metal in 7. It was off by a mean 122 K (23% of the absolute temperature; +89 K with its sign) in 11 lowest reported temperatures of growth, most of all on the nitrides, against 79 K for guessing their median. In 11 temperatures of decomposition, many only bounds and none on Cu or Ni, it was off by 264 K (51%; +264 K), or 135 K (26%; +84 K) with graphite, against 66 K. Those figures count as 650 °C the 2 that didn't grow below that, and the 7 that didn't decompose (1 with graphite)."], "members": [{"member": "Rh(100)", "note": "The precursor's carbon has no sink in the model's main runs, so any that stays shuts the face, and limits the growth by assumption. A lack of deposition by the precursor alone, or a window's upper end, is therefore no sign that it's stable. In the other limit, if its carbon can also become graphite with no barrier, which may be too easy, the precursor alone still stops up to 650 °C in rev-vdW-DF2. Other residues, or fragments that don't reach bare C, can still shut the face, so that is no sign of stability either.", "rev-vdW-DF2": 0.0, "r²SCAN+rVV10": 0.0, "optB88-vdW": 0.0, "RPBE": 0.0}, {"member": "Rh(111)", "note": "The precursor's carbon has no sink in the model's main runs, so any that stays shuts the face, and limits the growth by assumption. A lack of deposition by the precursor alone, or a window's upper end, is therefore no sign that it's stable. In the other limit, if its carbon can also become graphite with no barrier, which may be too easy, the precursor alone still stops up to 650 °C in rev-vdW-DF2. Other residues, or fragments that don't reach bare C, can still shut the face, so that is no sign of stability either.", "rev-vdW-DF2": 0.0, "r²SCAN+rVV10": 0.0, "optB88-vdW": 0.0, "RPBE": 0.0}, {"member": "Rh(211)", "note": "In the model all sites are alike, and each fragment and top has the best place that was found, so on this face every site can act as the step's edge, and the terraces have no paths of their own. As the precursor lands, a ligand already lets go of much of its hold on the metal, so its binding includes that, and its first barriers aren't those of the whole molecule. Whether a search finds such a form is partly chance, and can make similar precursors' binding differ by over 2 eV. The precursor's carbon has no sink in the model's main runs, so any that stays shuts the face, and limits the growth by assumption. A lack of deposition by the precursor alone, or a window's upper end, is therefore no sign that it's stable. In the other limit, if its carbon can also become graphite with no barrier, which may be too easy, the precursor alone still stops up to 650 °C in rev-vdW-DF2. Other residues, or fragments that don't reach bare C, can still shut the face, so that is no sign of stability either.", "rev-vdW-DF2": 0.0, "r²SCAN+rVV10": 0.0, "optB88-vdW": 0.0, "RPBE": 0.0}], "agreement": {"margin": 25.0, "all methods but RPBE": {"on_each_member's_sign": {"agree": 0, "disagree": 0, "too_close_to_tell": 3}, "on_each_pair's_order": {"agree": 0, "disagree": 0, "too_close_to_tell": 3}}, "all methods": {"on_each_member's_sign": {"agree": 0, "disagree": 0, "too_close_to_tell": 3}, "on_each_pair's_order": {"agree": 0, "disagree": 0, "too_close_to_tell": 3}}, "r²SCAN+rVV10 against rev-vdW-DF2": {"on_each_member's_sign": {"agree": 0, "disagree": 0, "too_close_to_tell": 3}, "on_each_pair's_order": {"agree": 0, "disagree": 0, "too_close_to_tell": 3}, "mean_difference": 0.0, "mean_absolute_difference_as_percent_of_the_mean_size": null, "mean_absolute_difference_in_changes_between_members_as_percent_of_their_mean_size": null}, "optB88-vdW against rev-vdW-DF2": {"on_each_member's_sign": {"agree": 0, "disagree": 0, "too_close_to_tell": 3}, "on_each_pair's_order": {"agree": 0, "disagree": 0, "too_close_to_tell": 3}, "mean_difference": 0.0, "mean_absolute_difference_as_percent_of_the_mean_size": null, "mean_absolute_difference_in_changes_between_members_as_percent_of_their_mean_size": null}, "RPBE against rev-vdW-DF2": {"on_each_member's_sign": {"agree": 0, "disagree": 0, "too_close_to_tell": 3}, "on_each_pair's_order": {"agree": 0, "disagree": 0, "too_close_to_tell": 3}, "mean_difference": 0.0, "mean_absolute_difference_as_percent_of_the_mean_size": null, "mean_absolute_difference_in_changes_between_members_as_percent_of_their_mean_size": null}}}]}